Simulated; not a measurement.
{"formula": "Ca2Bi2O7", "space_group": "Imma", "property": "effective masses", "method": {"name": "r²SCAN without spin–orbit coupling or phonons, as the bare bands' conductivity masses, averaged over each edge's carriers at 300 K", "program": "The DFT code and BoltzTraP2 26.3.1"}, "notes": ["A carrier's mass is the harmonic mean over directions.", "The distance to the next band is the least at one k-point, among the states within 0.1 eV of the edge.", "Spin–orbit coupling on its heavy atoms can change the masses markedly.", "Coordinates of k are in the reciprocal axes of the conventional cell."], "caution": "Some of these results are doubtful; see the notes after them.", "structure": {"cell": {"a": 7.655, "b": 10.629, "c": 7.643}, "sites": [["Ca", "4a", 0, 0, 0], ["Ca", "4c", 0.25, 0.25, 0.25], ["Bi", "4b", 0, 0, 0.5], ["Bi", "4d", 0.25, 0.25, 0.75], ["O", "4e", 0, 0.25, 0.8531], ["O", "8h", 0, 0.0971, 0.2641], ["O", "16j", 0.2177, 0.1182, 0.5525]], "relaxed_in": "r²SCAN", "starting_structure": "a guess, made by putting other elements into another crystal's structure, and relaxing or resizing it with learned potentials"}, "values": {"electron_mass_mₑ": 0.31, "electron_masses_by_direction_mₑ": {"along b": 0.29, "along c": 0.3, "along a": 0.33}, "electron_density_of_states_mass_mₑ": 0.3, "effective_density_of_conduction_states_at_300_K_per_cm3": 4e+18, "conduction_bottom_at": "Γ", "distance_to_the_next_conduction_band_eV": 2.34, "hole_mass_mₑ": 3.3, "hole_masses_by_direction_mₑ": {"along c": 2.1, "along b": 2.6, "along a": 22}, "hole_density_of_states_mass_mₑ": 7.8, "effective_density_of_valence_states_at_300_K_per_cm3": 5.4e+20, "valence_top_at": "zone-boundary point k = (0.5, 0, 0.5)", "distance_to_the_next_valence_band_eV": 0.0}, "ground_state": {"method": "r²SCAN", "program": "dft", "energy_above_hull_meV_per_atom": 0, "magnetic_order": "none"}, "notes_on_the_results": {"notes": ["HSE06 puts the valence top at Γ, so the holes' masses may differ from these.", "The gap of these bands, 1.00 eV, is well under HSE06's with spin–orbit coupling, 1.92, so a light band's mass is probably too light.", "The remaining notes are on the crystal's structure and ground state.", "At its size, the gap in r²SCAN is typically 20 to 40% too narrow, by our tests, and can be under half the real one."], "on_the_method": {"known_error": "We have no test on bands as narrow as its holes', whose masses depend strongly on the functional, and whose real carriers often hop as small polarons."}}, "run_times": {"this_property": ["r²SCAN single point with band energies, 6 runs (22 atoms, 3×3×3 k-mesh): from 12 s (bands at 38 k-points) to 26 s (bands at 320 k-points) on 16 vCPUs (AMD EPYC), summing to 2.1 min.", "r²SCAN single point with band energies (22 atoms, 3×3×3 k-mesh, bands at 1 k-point): 10 s on 4 vCPUs (AMD EPYC).", "BoltzTraP2, band interpolation and Boltzmann transport (22 atoms, 8 bands, 560 irreducible k-points): 20 s on 4 vCPUs (AMD EPYC).", "Together these used 35 vCPU-minutes."]}}